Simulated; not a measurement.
{"series": "Wet etching by HF with H₃O⁺, with 3 further water molecules: MH with three M′H₃ groups, one of which leaves", "what_changes": "the elements M and M′", "about": "These values are gathered from the members' own records, and the series may have further members that aren't given here. A pair of members is compared in the methods that have both. The methods disagree on it if two put it in opposite orders, each by more than any stated margin, and it's otherwise too close to tell if one is within that margin. Signs are counted likewise. A percentage is null where the mean size is within the margin. Agreement between methods doesn't show that they're right.", "quantities": [{"quantity": "the free-energy barrier at 25 °C, in kJ/mol, as the largest rise from the separate reactants, their complex or an intermediate", "methods_and_checks": ["Each cluster is a free molecule, whose name gives the bond that breaks after a dash, or as atoms 1 and 2 of its SMILES, and one step's rate isn't a film's etch rate. The functionals' values are def2-TZVPD single points by PySCF 2.15.1, in SMD water unless another continuum is named, on B3LYP-D4's structures, which a learned potential proposed, and with B3LYP-D4's vibrations. Any CCSD(T) is Psi4 1.11's DLPNO, with MP2's correction to the basis limit and ωB97M-V's solvation. The separate reactants are the cluster alone, and the etchant with its waters, each at 1 mol/L but for water, which is pure. Every method's barrier is along the path whose top is the lowest found by ωB97M-V, though it may start from a minimum beside that path, and every method's highest free energy is on that same path, which needn't be the lowest by the other methods. These calculations missed their check against measurements. ωB97M-V's barriers are 13 kJ/mol (17%) off on average for molecules in water, and order 49 of 53 clearly different pairs rightly, but its differences are about as far off as the measured ones are large. Against films' etch rates it's 27 kJ/mol (30%) off for Si, Ge and their compounds, and 44 (54%) too low for metals' oxides. It orders only 24 of 35 clear pairs of films rightly, and wrongly makes nitride faster than silica in dilute HF, and Ge slower than Si in H₂O₂.", "The etchant's parts start together, and the cost of bringing them together from a dilute bath is left out."], "members": [{"member": "SiH(SiH₃)₂–SiH₃", "note": "Associative. Its zero leaves out the coming together of HF and H₃O⁺ from a dilute bath, whose free energy is +21 kJ/mol by ωB97M-V at 1 mol/L, from three waters round each.", "ωB97M-V": 145.8, "PBE0-D3(BJ)": 154.3, "r²SCAN-D4": 152.4, "LC-ωPBE-D3(BJ)": 162.4, "ωB97M-V in C-PCM": 174.1}, {"member": "SiH(GeH₃)₂–GeH₃", "note": "Direct. Its zero leaves out the coming together of HF and H₃O⁺ from a dilute bath, whose free energy is +21 kJ/mol by ωB97M-V at 1 mol/L, from three waters round each. Its record lists a doubt.", "ωB97M-V": 133.3, "PBE0-D3(BJ)": 143.7, "r²SCAN-D4": 138.6, "LC-ωPBE-D3(BJ)": 151.6, "ωB97M-V in C-PCM": 167.8}, {"member": "GeH(SiH₃)₂–SiH₃", "note": "Dissociative. Its zero leaves out the coming together of HF and H₃O⁺ from a dilute bath, whose free energy is +21 kJ/mol by ωB97M-V at 1 mol/L, from three waters round each.", "ωB97M-V": 188.2, "PBE0-D3(BJ)": 187.2, "r²SCAN-D4": 180.4, "LC-ωPBE-D3(BJ)": 192.1, "ωB97M-V in C-PCM": 191.9}, {"member": "GeH(GeH₃)₂–GeH₃", "note": "Dissociative. Its zero leaves out the coming together of HF and H₃O⁺ from a dilute bath, whose free energy is +21 kJ/mol by ωB97M-V at 1 mol/L, from three waters round each. Its record lists a doubt.", "ωB97M-V": 173.4, "PBE0-D3(BJ)": 170.5, "r²SCAN-D4": 165.1, "LC-ωPBE-D3(BJ)": 175.2, "ωB97M-V in C-PCM": 201.5}], "agreement": {"margin": 4.0, "all methods": {"on_each_member's_sign": {"agree": 4, "disagree": 0}, "on_each_pair's_order": {"agree": 5, "disagree": 1}}, "PBE0-D3(BJ) against ωB97M-V": {"on_each_member's_sign": {"agree": 4, "disagree": 0}, "on_each_pair's_order": {"agree": 6, "disagree": 0}, "mean_difference": 3.75, "mean_absolute_difference_as_percent_of_the_mean_size": 3.6, "mean_absolute_difference_in_changes_between_members_as_percent_of_their_mean_size": 25.7}, "r²SCAN-D4 against ωB97M-V": {"on_each_member's_sign": {"agree": 4, "disagree": 0}, "on_each_pair's_order": {"agree": 6, "disagree": 0}, "mean_difference": -1.05, "mean_absolute_difference_as_percent_of_the_mean_size": 4.4, "mean_absolute_difference_in_changes_between_members_as_percent_of_their_mean_size": 30.1}, "LC-ωPBE-D3(BJ) against ωB97M-V": {"on_each_member's_sign": {"agree": 4, "disagree": 0}, "on_each_pair's_order": {"agree": 6, "disagree": 0}, "mean_difference": 10.1, "mean_absolute_difference_as_percent_of_the_mean_size": 6.3, "mean_absolute_difference_in_changes_between_members_as_percent_of_their_mean_size": 32.3}, "ωB97M-V in C-PCM against ωB97M-V": {"on_each_member's_sign": {"agree": 4, "disagree": 0}, "on_each_pair's_order": {"agree": 5, "disagree": 1}, "mean_difference": 23.6, "mean_absolute_difference_as_percent_of_the_mean_size": 14.8, "mean_absolute_difference_in_changes_between_members_as_percent_of_their_mean_size": 48.2}}}, {"quantity": "the path's highest free energy above the separate reactants at 25 °C, in kJ/mol", "methods_and_checks": ["Each cluster is a free molecule, whose name gives the bond that breaks after a dash, or as atoms 1 and 2 of its SMILES, and one step's rate isn't a film's etch rate. The functionals' values are def2-TZVPD single points by PySCF 2.15.1, in SMD water unless another continuum is named, on B3LYP-D4's structures, which a learned potential proposed, and with B3LYP-D4's vibrations. Any CCSD(T) is Psi4 1.11's DLPNO, with MP2's correction to the basis limit and ωB97M-V's solvation. The separate reactants are the cluster alone, and the etchant with its waters, each at 1 mol/L but for water, which is pure. Every method's barrier is along the path whose top is the lowest found by ωB97M-V, though it may start from a minimum beside that path, and every method's highest free energy is on that same path, which needn't be the lowest by the other methods. These calculations missed their check against measurements. ωB97M-V's barriers are 13 kJ/mol (17%) off on average for molecules in water, and order 49 of 53 clearly different pairs rightly, but its differences are about as far off as the measured ones are large. Against films' etch rates it's 27 kJ/mol (30%) off for Si, Ge and their compounds, and 44 (54%) too low for metals' oxides. It orders only 24 of 35 clear pairs of films rightly, and wrongly makes nitride faster than silica in dilute HF, and Ge slower than Si in H₂O₂.", "The etchant's parts start together, and the cost of bringing them together from a dilute bath is left out."], "members": [{"member": "SiH(SiH₃)₂–SiH₃", "ωB97M-V": 145.8, "PBE0-D3(BJ)": 154.3, "r²SCAN-D4": 152.4, "LC-ωPBE-D3(BJ)": 162.4, "ωB97M-V in C-PCM": 174.1}, {"member": "SiH(GeH₃)₂–GeH₃", "ωB97M-V": 133.3, "PBE0-D3(BJ)": 143.7, "r²SCAN-D4": 138.6, "LC-ωPBE-D3(BJ)": 151.6, "ωB97M-V in C-PCM": 167.8}, {"member": "GeH(SiH₃)₂–SiH₃", "ωB97M-V": 188.2, "PBE0-D3(BJ)": 187.2, "r²SCAN-D4": 180.4, "LC-ωPBE-D3(BJ)": 192.1, "ωB97M-V in C-PCM": 191.9}, {"member": "GeH(GeH₃)₂–GeH₃", "ωB97M-V": 173.4, "PBE0-D3(BJ)": 170.5, "r²SCAN-D4": 165.1, "LC-ωPBE-D3(BJ)": 175.2, "ωB97M-V in C-PCM": 201.5}], "agreement": {"margin": 4.0, "all methods": {"on_each_member's_sign": {"agree": 4, "disagree": 0}, "on_each_pair's_order": {"agree": 5, "disagree": 1}}, "PBE0-D3(BJ) against ωB97M-V": {"on_each_member's_sign": {"agree": 4, "disagree": 0}, "on_each_pair's_order": {"agree": 6, "disagree": 0}, "mean_difference": 3.75, "mean_absolute_difference_as_percent_of_the_mean_size": 3.6, "mean_absolute_difference_in_changes_between_members_as_percent_of_their_mean_size": 25.7}, "r²SCAN-D4 against ωB97M-V": {"on_each_member's_sign": {"agree": 4, "disagree": 0}, "on_each_pair's_order": {"agree": 6, "disagree": 0}, "mean_difference": -1.05, "mean_absolute_difference_as_percent_of_the_mean_size": 4.4, "mean_absolute_difference_in_changes_between_members_as_percent_of_their_mean_size": 30.1}, "LC-ωPBE-D3(BJ) against ωB97M-V": {"on_each_member's_sign": {"agree": 4, "disagree": 0}, "on_each_pair's_order": {"agree": 6, "disagree": 0}, "mean_difference": 10.1, "mean_absolute_difference_as_percent_of_the_mean_size": 6.3, "mean_absolute_difference_in_changes_between_members_as_percent_of_their_mean_size": 32.3}, "ωB97M-V in C-PCM against ωB97M-V": {"on_each_member's_sign": {"agree": 4, "disagree": 0}, "on_each_pair's_order": {"agree": 5, "disagree": 1}, "mean_difference": 23.6, "mean_absolute_difference_as_percent_of_the_mean_size": 14.8, "mean_absolute_difference_in_changes_between_members_as_percent_of_their_mean_size": 48.2}}}]}